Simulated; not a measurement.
{"series": "Pairs of B on a site of Si with a defect on a site of Si in orthorhombic Si2N2O, at the charge -1", "what_changes": "the partner", "about": "These values are gathered from the members' own records, and the series may have further members that aren't given here. A pair of members is compared in the methods that have both. The methods disagree on it if two put it in opposite orders, each by more than any stated margin, and it's otherwise too close to tell if one is within that margin. Signs are counted likewise. A percentage is null where the mean size is within the margin. Agreement between methods doesn't show that they're right.", "quantities": [{"quantity": "the relaxation volume with the Fermi level tied to the valence band's edge, in Å³", "methods_and_checks": ["Plane-wave PAW DFT, from supercells' stresses, with each method on its own lattice. Against measurements, and as a share of their mean size, HSE06 missed the volumes of 12 dopants in Si, Ge, GaAs and diamond by 20% on average, the pressure shifts of 16 levels in Si, Ge, GaAs and InP by 19%, and the traceless dipoles of 6 defects in Si and diamond by 26%, with every clear sign right. Most of those levels' shifts are largely the band's own. No other host was checked, and so no oxide or nitride."], "members": [{"member": "Al on a site of Si", "HSE06": -0.4, "DD-r²SCAN": -0.2, "r²SCAN": 0.1}, {"member": "B on a site of Si", "HSE06": -16.7, "DD-r²SCAN": -16.0, "r²SCAN": -16.2}], "agreement": {"margin": 0.7, "all methods": {"on_each_member's_sign": {"agree": 1, "disagree": 0, "too_close_to_tell": 1}, "on_each_pair's_order": {"agree": 1, "disagree": 0}}, "DD-r²SCAN against HSE06": {"on_each_member's_sign": {"agree": 1, "disagree": 0, "too_close_to_tell": 1}, "on_each_pair's_order": {"agree": 1, "disagree": 0}, "mean_difference": 0.45, "mean_absolute_difference_as_percent_of_the_mean_size": 5.3, "mean_absolute_difference_in_changes_between_members_as_percent_of_their_mean_size": 3.1}, "r²SCAN against HSE06": {"on_each_member's_sign": {"agree": 1, "disagree": 0, "too_close_to_tell": 1}, "on_each_pair's_order": {"agree": 1, "disagree": 0}, "mean_difference": 0.5, "mean_absolute_difference_as_percent_of_the_mean_size": 5.8, "mean_absolute_difference_in_changes_between_members_as_percent_of_their_mean_size": 0.0}}}]}